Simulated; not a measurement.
{"series": "Guests at the Σ5 (310)[001] symmetric tilt boundary of Au (fcc)", "what_changes": "the guest", "about": "These values are gathered from the members' own records, and the series may have further members that aren't given here. A pair of members is compared in the methods that have both. The methods disagree on it if two put it in opposite orders, each by more than any stated margin, and it's otherwise too close to tell if one is within that margin. Signs are counted likewise. A percentage is null where the mean size is within the margin. Agreement between methods doesn't show that they're right.", "quantities": [{"quantity": "segregation energy, in eV: the guest's lowest form at the boundary less its lowest in the bulk, so negative where it's bound", "methods_and_checks": ["r²SCAN relaxations, from a learned potential's search, with the other methods as single points on those structures, scaled to their own lattices. They're at 0 K, with one guest in a small periodic cell. In our tests on 14 cases in metals, twice the area moved the lowest segregation energy by 0.04 eV on average (6% of the mean size, and at most 0.20 eV), and the change in the work of separation by 0.05 eV on average (5% of the mean size, and at most 0.39 eV). Harder searches on other potentials found a form over 0.05 eV lower, in the bulk or at the boundary, in none of 40 random cases, and on the faces in 1 of 40. This sort missed its lab check, of segregation energies in metals. Differences between guests' enthalpies in one metal were off by 0.43 eV, or 139% of their measured size. The median of three of our higher-energy boundaries stood for a polycrystal. Ours is the lowest site's energy at 0 K, while a measurement is made hot, and averages over many sites."], "members": [{"member": "H", "r²SCAN": -0.38, "PBEsol": -0.38, "RPBE": -0.35}, {"member": "C", "r²SCAN": -0.88, "PBEsol": -1.01, "RPBE": -0.76}, {"member": "N", "r²SCAN": -0.71, "PBEsol": -0.86, "RPBE": -0.64}, {"member": "O", "note": "A form that counts at the boundary moves three or more of the host's atoms by over 0.6 Å in this narrow cell, so its energy may depend on the coverage. ", "r²SCAN": -0.59, "PBEsol": -0.85, "RPBE": -0.57}, {"member": "F", "r²SCAN": -0.25, "PBEsol": -0.38, "RPBE": -0.25}, {"member": "S", "r²SCAN": -0.81, "PBEsol": -0.96, "RPBE": -0.72}, {"member": "K", "note": "A form that counts at the boundary moves three or more of the host's atoms by over 0.6 Å in this narrow cell, so its energy may depend on the coverage. ", "r²SCAN": -1.3, "PBEsol": -1.37, "RPBE": -1.33}, {"member": "Sn", "r²SCAN": -0.59, "PBEsol": -0.65, "RPBE": -0.52}, {"member": "Tl", "r²SCAN": -0.76, "PBEsol": -0.78, "RPBE": -0.72}, {"member": "Pb", "r²SCAN": -0.95, "PBEsol": -1.03, "RPBE": -0.85}, {"member": "Bi", "r²SCAN": -0.91, "PBEsol": -1.03, "RPBE": -0.76}], "agreement": {"margin": 0.05, "all methods": {"on_each_member's_sign": {"agree": 11, "disagree": 0}, "on_each_pair's_order": {"agree": 42, "disagree": 2, "too_close_to_tell": 11}}, "PBEsol against r²SCAN": {"on_each_member's_sign": {"agree": 11, "disagree": 0}, "on_each_pair's_order": {"agree": 45, "disagree": 1, "too_close_to_tell": 9}, "mean_difference": -0.106, "mean_absolute_difference_as_percent_of_the_mean_size": 14.4, "mean_absolute_difference_in_changes_between_members_as_percent_of_their_mean_size": 24.6}, "RPBE against r²SCAN": {"on_each_member's_sign": {"agree": 11, "disagree": 0}, "on_each_pair's_order": {"agree": 46, "disagree": 0, "too_close_to_tell": 9}, "mean_difference": 0.06, "mean_absolute_difference_as_percent_of_the_mean_size": 8.9, "mean_absolute_difference_in_changes_between_members_as_percent_of_their_mean_size": 19.3}}}, {"quantity": "change in the ideal work of separation, in eV for each guest, when the boundary is parted into two free faces, with the guest in its lowest form on or just under either face", "methods_and_checks": ["r²SCAN relaxations, from a learned potential's search, with the other methods as single points on those structures, scaled to their own lattices. They're at 0 K, with one guest in a small periodic cell. In our tests on 14 cases in metals, twice the area moved the lowest segregation energy by 0.04 eV on average (6% of the mean size, and at most 0.20 eV), and the change in the work of separation by 0.05 eV on average (5% of the mean size, and at most 0.39 eV). Harder searches on other potentials found a form over 0.05 eV lower, in the bulk or at the boundary, in none of 40 random cases, and on the faces in 1 of 40. This sort passed its lab check, of the sign of a guest's effect on cohesion in metals. Most of those measurements are loose, and the size of the change is unchecked."], "members": [{"member": "H", "r²SCAN": -0.54, "PBEsol": -0.52, "RPBE": -0.49}, {"member": "C", "note": "A form that counts on the faces moves three or more of the host's atoms by over 0.6 Å in this narrow cell, so its energy may depend on the coverage. ", "r²SCAN": -0.46, "PBEsol": -0.51, "RPBE": -0.31}, {"member": "N", "r²SCAN": -0.65, "PBEsol": -0.83, "RPBE": -0.63}, {"member": "O", "note": "A form that counts at the boundary moves three or more of the host's atoms by over 0.6 Å in this narrow cell, so its energy may depend on the coverage. A form that counts on the faces moves three or more of the host's atoms by over 0.6 Å in this narrow cell, so its energy may depend on the coverage. ", "r²SCAN": -0.88, "PBEsol": -1.04, "RPBE": -0.84}, {"member": "F", "r²SCAN": -0.9, "PBEsol": -0.91, "RPBE": -0.91}, {"member": "S", "r²SCAN": -1.31, "PBEsol": -1.31, "RPBE": -1.15}, {"member": "K", "note": "A form that counts at the boundary moves three or more of the host's atoms by over 0.6 Å in this narrow cell, so its energy may depend on the coverage. ", "r²SCAN": -1.4, "PBEsol": -1.65, "RPBE": -1.07}, {"member": "Sn", "r²SCAN": -0.52, "PBEsol": -0.47, "RPBE": -0.26}, {"member": "Tl", "r²SCAN": -0.67, "PBEsol": -0.64, "RPBE": -0.58}, {"member": "Pb", "r²SCAN": -0.63, "PBEsol": -0.66, "RPBE": -0.37}, {"member": "Bi", "r²SCAN": -0.79, "PBEsol": -0.7, "RPBE": -0.43}], "agreement": {"margin": 0.05, "all methods": {"on_each_member's_sign": {"agree": 11, "disagree": 0}, "on_each_pair's_order": {"agree": 42, "disagree": 6, "too_close_to_tell": 7}}, "PBEsol against r²SCAN": {"on_each_member's_sign": {"agree": 11, "disagree": 0}, "on_each_pair's_order": {"agree": 46, "disagree": 1, "too_close_to_tell": 8}, "mean_difference": -0.0445, "mean_absolute_difference_as_percent_of_the_mean_size": 9.9, "mean_absolute_difference_in_changes_between_members_as_percent_of_their_mean_size": 35.1}, "RPBE against r²SCAN": {"on_each_member's_sign": {"agree": 11, "disagree": 0}, "on_each_pair's_order": {"agree": 44, "disagree": 5, "too_close_to_tell": 6}, "mean_difference": 0.155, "mean_absolute_difference_as_percent_of_the_mean_size": 19.8, "mean_absolute_difference_in_changes_between_members_as_percent_of_their_mean_size": 44.3}}}]}